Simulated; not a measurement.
{"formula": "La4Zn7Ge6", "space_group": "C2/m", "property": "Bader charges", "method": {"name": "r²SCAN, with Bader's analysis of the density", "program": "our DFT code", "known_error": "In our tests on over 100 crystals, our DFT code's and VASP's mean charges of an element differed by 0.01 e in the median, and by about 0.3 e at most, in perchlorates, where our DFT code's match a calculation with all the electrons."}, "notes": ["Sites are numbered by element in the order of the structure's list, and are given only where an element's atoms differ by 0.05 e or more.", "A Bader charge is not an oxidation state: in a salt it's usually smaller, and in an alloy it also counts how the atoms share the space.", "Our own script averages the atoms' charges, and gives any maximum of the density on a bond between two like atoms of a non-metal or metalloid to those atoms.", "Electrons between the atoms, as in an electride, count as an atom's unless the density has a maximum there."], "structure": {"cell": {"a": 16.394, "b": 4.29, "c": 12.176, "beta": 123.59}, "sites": [["La", "4i", 0.1223, 0, 0.3409], ["La", "4i", 0.2336, 0, 0.1132], ["Zn", "2a", 0, 0, 0], ["Zn", "4i", 0.2062, 0, 0.6627], ["Zn", "4i", 0.4351, 0, 0.1059], ["Zn", "4i", 0.4665, 0, 0.3678], ["Ge", "4i", 0.1039, 0, 0.794], ["Ge", "4i", 0.3525, 0, 0.456], ["Ge", "4i", 0.3913, 0, 0.8572]], "relaxed_in": "r²SCAN", "starting_structure": "a guess, made by putting other elements into another crystal's structure, and relaxing or resizing it with learned potentials"}, "values": {"mean_charges_e": {"La": 1.41, "Zn": 0.07, "Ge": -1.02}, "charges_of_unlike_sites_e": {"La1": 1.48, "La2": 1.34, "Zn1": 0.11, "Zn2": 0.02, "Zn3": -0.03, "Zn4": 0.19, "Ge1": -1.07, "Ge2": -0.99, "Ge3": -0.99}, "mean_basin_volumes_Å3": {"La": 22.6, "Zn": 16.9, "Ge": 24.6}}, "ground_state": {"method": "r²SCAN", "program": "our DFT code", "energy_above_hull_meV_per_atom": 61, "magnetic_order": "none"}, "run_times": {"this_property": ["Our DFT code, r²SCAN single point with Bader charges (17 atoms, 240 k-points): 50 s on 16 vCPUs (Intel Xeon)."]}}